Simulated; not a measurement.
{"series": "Thermal ALD from Ru(dmpd)2 and O3 and then H2", "what_changes": "the film or its face", "about": "These values are gathered from the members' own records, and the series may have further members that aren't given here. A pair of members is compared in the methods that have both. The methods disagree on it if two put it in opposite orders, each by more than any stated margin, and it's otherwise too close to tell if one is within that margin. Signs are counted likewise. A percentage is null where the mean size is within the margin. Agreement between methods doesn't show that they're right.", "quantities": [{"quantity": "the lowest temperature at which the film grows, limited or not, in K", "methods_and_checks": ["Our own mean-field simulations of thermal ALD on one face of the film, every 25 °C from 50 to 650 °C, with rate constants from plane-wave DFT: rev-vdW-DF2's structures and vibrations, and each functional's single points. Doses are 10 Pa of the precursor for 2 s and 100 Pa of each co-reactant for 10 s. optB88-vdW is close kin to rev-vdW-DF2, and RPBE has no dispersion, which can give a molecule a false barrier to landing. The model has only the film's own surface and buries free carbon only where a quantity says so, so it can miss the decomposition that ends a real window. It assumes that by-products never return, so that an uphill cycle can run, that a dose of Si or B limits itself, and that just one layer of a compound film can react in a cycle, and mixes freely. It also assumes that H and a co-reactant's own species don't crowd the precursor's, though in DFT's layers they do. Many windows rest on that, so a note gives rev-vdW-DF2's value with shared crowding where it differs. Each cycle has its own list of steps, whose choice can change a carbon-bearing precursor's growth hundreds of times, and decide whether there is any. A full layer can jam, since a step's products need their whole size in it, which can give a false lack of growth. Growth can be very sensitive to those sizes: making one residue 7% smaller cut one cycle's a hundredfold, and giving fragments that differ only in H their own sizes, in place of one, moved some onsets by over 200 K, in several functionals alike. Growth counts as the film's where it's near its composition, the precursor doesn't go on depositing with its residues, and no one foreign solid stays favoured, with over one atom a nm² of its foreign elements on the face, through all the doses (in unlimited growth, the precursor's) of the last cycle, or of most of the last ones where they swing. One usually is after some dose, so a real film may be impure. Growth doesn't count as self-limited where a longer dose of the precursor, or of a co-reactant with Al or Zn, was found to raise the deposit steeply, to several layers. All four functionals put every checked deposition from a halide, a carbonyl or RuO4 too far uphill, by about half of its enthalpy's mean size, so a lack of growth, or etching, may be false even where they agree. This model missed our pass mark against published processes (70% of each outcome right, and temperatures within 50 K, better than guessing their median and 75% in order). So did an earlier version, whose cases guided its changes. It ran at its own doses, on flat faces, and is fitted to no case, but wasn't built blind to any. Growth counted, self-limited or not, at any temperature that the paper tried, unless one foreign solid stayed favoured. The figures are rev-vdW-DF2's. Its new cases are too few for a pass. Of 6 processes that grew the metal, it grew it in 3, but all of those are just old cases with one more dose. In 6 that grew an oxide or a nitride, it grew no metal, but nothing else either. For 7 precursors, its temperatures of decomposition were a mean 219 K from the published ones (42% of the absolute temperature; +162 K with its sign), or 120 K (23%; +40 K) if their carbon can become graphite, against 85 K for guessing their median. Many of the published ones are only upper bounds, and one is disputed. On the old cases, which are no test of the changes, it grew the metal in 19 of the 24 that did (RPBE in 4, and rev-vdW-DF2 in 2 if every adsorbate crowds every other), and wrongly in 3 of the 11 that didn't. It was off by 78 K (16%; +58 K) in 18 lowest reported temperatures of growth, against 47 K for guessing, and by 267 K (50%; +255 K) in 8 of decomposition, or 126 K (24%; +37 K) with graphite, against 86 K. Temperatures outside 50 to 650 °C count as those ends, and without graphite 9 of the 15 precursors didn't decompose below 650 °C. Most of the processes that grew the metal burn the ligands of Ru, Rh or Ir, and none confirms the model's growth from a chloride, or of a silicide or an aluminide. The model also missed our pass mark on published processes for Co, Cu, Ni, Pt, W and four nitrides, with no silicide or aluminide among them. They were listed beforehand, but the model was then changed after runs on closely related cycles, and a few weren't calculated. In rev-vdW-DF2 it grew the metal in 13 of 15 that did (7 if every adsorbate crowds every other, and 4 in RPBE), though two of those were only a Cu precursor's own decomposition. The count stayed at 13 until more of nitrogen's steps were added, which made it 14, but that came after these results had been seen, so the gain is no test. It grew the metal in just 2 of 12 more that had been set aside as poorer tests. It grew a conducting nitride in 2 of 10 that did, and only from 450 °C. Of 28 that gave an oxide, another nitride or nothing, it wrongly grew the conductor in 11 (4 with that crowding), and nothing in 14. With O₂ or O₃ as the only co-reactant, all 12 processes of Co, Cu, Ni and W really gave oxides, but it gave the metal in 7. It was off by a mean 122 K (23% of the absolute temperature; +89 K with its sign) in 11 lowest reported temperatures of growth, most of all on the nitrides, against 79 K for guessing their median. In 11 temperatures of decomposition, many only bounds and none on Cu or Ni, it was off by 264 K (51%; +264 K), or 135 K (26%; +84 K) with graphite, against 66 K. Those figures count as 650 °C the 2 that didn't grow below that, and the 7 that didn't decompose (1 with graphite)."], "members": [{"member": "Ru(0001)", "note": "None up to 923 K in RPBE. With shared crowding, 723 K. At 325 °C rev-vdW-DF2 favours solid C after Ru(dmpd)2, by 1.11 eV an atom; and RuO2 after O3, by 0.78 eV an atom. The model keeps such atoms on top, for another dose to remove, so a real film may be less pure, or that solid. The precursor's carbon has no sink in the model's main runs, so any that stays shuts the face, and limits the growth by assumption. A lack of deposition by the precursor alone, or a window's upper end, is therefore no sign that it's stable. In the other limit, if its carbon can also become graphite with no barrier, which may be too easy, the precursor alone first goes on depositing at 200 °C in rev-vdW-DF2. Only bare C atoms and chains become graphite, so any other fragments can jam the face, and delay that by over 100 K. Up to 400 °C the film is etched as RuO4 in only some functionals (350 to 400 °C in RPBE), so that may be their error.", "rev-vdW-DF2": 498.0, "r²SCAN+rVV10": 523.0, "optB88-vdW": 498.0}, {"member": "Ru(10-11)", "note": "None up to 923 K in RPBE. With shared crowding, 523 K. At 250 °C rev-vdW-DF2 favours solid C after Ru(dmpd)2, by 0.66 eV an atom; and RuO2 after O3, by 0.75 eV an atom. The model keeps such atoms on top, for another dose to remove, so a real film may be less pure, or that solid. The precursor's carbon has no sink in the model's main runs, so any that stays shuts the face, and limits the growth by assumption. A lack of deposition by the precursor alone, or a window's upper end, is therefore no sign that it's stable. In the other limit, if its carbon can also become graphite with no barrier, which may be too easy, the precursor alone first goes on depositing at 125 °C in rev-vdW-DF2. Only bare C atoms and chains become graphite, so any other fragments can jam the face, and delay that by over 100 K. RuO3 leaves as fast as its vapour pressure in the model allows at 650 °C in r²SCAN+rVV10. That rate is an upper bound, and the pressure can be several powers of ten off, so any etching, onset or end of growth there is unsure. At 75 °C in rev-vdW-DF2; 100 °C in r²SCAN+rVV10; 100 °C in optB88-vdW the cycles don't settle, but swing, and their mean is given. Such swings need the model's uniform layer, and may not be real. Up to 400 °C the film is etched as RuO4 in only some functionals (325 to 400 °C in RPBE), so that may be their error. Near or below the simulated amounts of O*, DFT's layers rebuild the face or react, so their saturation is unsure, and a real face may go on reacting.", "rev-vdW-DF2": 348.0, "r²SCAN+rVV10": 373.0, "optB88-vdW": 348.0}, {"member": "Ru(10-15)", "note": "Perhaps lower in r²SCAN+rVV10 and optB88-vdW. With shared crowding, 473 K. At 250 °C rev-vdW-DF2 favours solid C after Ru(dmpd)2, by 0.74 eV an atom; and RuO2 after O3, by 0.72 eV an atom. The model keeps such atoms on top, for another dose to remove, so a real film may be less pure, or that solid. In the model all sites are alike, and each fragment and top has the best place that was found, so on this face every site can act as the step's edge, and the terraces have no paths of their own. As the precursor lands, a ligand already lets go of much of its hold on the metal, so its binding includes that, and its first barriers aren't those of the whole molecule. Whether a search finds such a form is partly chance, and can make similar precursors' binding differ by over 2 eV. The precursor's carbon has no sink in the model's main runs, so any that stays shuts the face, and limits the growth by assumption. A lack of deposition by the precursor alone, or a window's upper end, is therefore no sign that it's stable. In the other limit, if its carbon can also become graphite with no barrier, which may be too easy, the precursor alone first goes on depositing at 175 °C in rev-vdW-DF2. Only bare C atoms and chains become graphite, so any other fragments can jam the face, and delay that by over 100 K. RuO2 or RuO3 leaves as fast as its vapour pressure in the model allows at 550 to 650 °C in rev-vdW-DF2; 600 to 650 °C in r²SCAN+rVV10; 525 to 650 °C in optB88-vdW; 400 to 600 °C in RPBE. That rate is an upper bound, and the pressure can be several powers of ten off, so any etching, onset or end of growth there is unsure. Up to 400 °C the film is etched as RuO4 in only some functionals (250 to 400 °C in RPBE), so that may be their error.", "rev-vdW-DF2": 373.0, "r²SCAN+rVV10": 323.0, "optB88-vdW": 323.0, "RPBE": 398.0}], "agreement": {"margin": 25.0, "all methods but RPBE": {"on_each_member's_sign": {"agree": 3, "disagree": 0}, "on_each_pair's_order": {"agree": 2, "disagree": 0, "too_close_to_tell": 1}}, "all methods": {"on_each_member's_sign": {"agree": 3, "disagree": 0}, "on_each_pair's_order": {"agree": 2, "disagree": 0, "too_close_to_tell": 1}}, "r²SCAN+rVV10 against rev-vdW-DF2": {"on_each_member's_sign": {"agree": 3, "disagree": 0}, "on_each_pair's_order": {"agree": 2, "disagree": 0, "too_close_to_tell": 1}, "mean_difference": 0.0, "mean_absolute_difference_as_percent_of_the_mean_size": 8.2, "mean_absolute_difference_in_changes_between_members_as_percent_of_their_mean_size": 50.0}, "optB88-vdW against rev-vdW-DF2": {"on_each_member's_sign": {"agree": 3, "disagree": 0}, "on_each_pair's_order": {"agree": 2, "disagree": 0, "too_close_to_tell": 1}, "mean_difference": -16.7, "mean_absolute_difference_as_percent_of_the_mean_size": 4.1, "mean_absolute_difference_in_changes_between_members_as_percent_of_their_mean_size": 33.3}}}, {"quantity": "the lowest temperature at which one dose of the precursor by itself leaves a C atom a nm² in broken ligands, in K", "methods_and_checks": ["Our own mean-field simulations of thermal ALD on one face of the film, every 25 °C from 50 to 650 °C, with rate constants from plane-wave DFT: rev-vdW-DF2's structures and vibrations, and each functional's single points. Doses are 10 Pa of the precursor for 2 s and 100 Pa of each co-reactant for 10 s. optB88-vdW is close kin to rev-vdW-DF2, and RPBE has no dispersion, which can give a molecule a false barrier to landing. The model has only the film's own surface and buries free carbon only where a quantity says so, so it can miss the decomposition that ends a real window. It assumes that by-products never return, so that an uphill cycle can run, that a dose of Si or B limits itself, and that just one layer of a compound film can react in a cycle, and mixes freely. It also assumes that H and a co-reactant's own species don't crowd the precursor's, though in DFT's layers they do. Many windows rest on that, so a note gives rev-vdW-DF2's value with shared crowding where it differs. Each cycle has its own list of steps, whose choice can change a carbon-bearing precursor's growth hundreds of times, and decide whether there is any. A full layer can jam, since a step's products need their whole size in it, which can give a false lack of growth. Growth can be very sensitive to those sizes: making one residue 7% smaller cut one cycle's a hundredfold, and giving fragments that differ only in H their own sizes, in place of one, moved some onsets by over 200 K, in several functionals alike. Growth counts as the film's where it's near its composition, the precursor doesn't go on depositing with its residues, and no one foreign solid stays favoured, with over one atom a nm² of its foreign elements on the face, through all the doses (in unlimited growth, the precursor's) of the last cycle, or of most of the last ones where they swing. One usually is after some dose, so a real film may be impure. Growth doesn't count as self-limited where a longer dose of the precursor, or of a co-reactant with Al or Zn, was found to raise the deposit steeply, to several layers. All four functionals put every checked deposition from a halide, a carbonyl or RuO4 too far uphill, by about half of its enthalpy's mean size, so a lack of growth, or etching, may be false even where they agree. This model missed our pass mark against published processes (70% of each outcome right, and temperatures within 50 K, better than guessing their median and 75% in order). So did an earlier version, whose cases guided its changes. It ran at its own doses, on flat faces, and is fitted to no case, but wasn't built blind to any. Growth counted, self-limited or not, at any temperature that the paper tried, unless one foreign solid stayed favoured. The figures are rev-vdW-DF2's. Its new cases are too few for a pass. Of 6 processes that grew the metal, it grew it in 3, but all of those are just old cases with one more dose. In 6 that grew an oxide or a nitride, it grew no metal, but nothing else either. For 7 precursors, its temperatures of decomposition were a mean 219 K from the published ones (42% of the absolute temperature; +162 K with its sign), or 120 K (23%; +40 K) if their carbon can become graphite, against 85 K for guessing their median. Many of the published ones are only upper bounds, and one is disputed. On the old cases, which are no test of the changes, it grew the metal in 19 of the 24 that did (RPBE in 4, and rev-vdW-DF2 in 2 if every adsorbate crowds every other), and wrongly in 3 of the 11 that didn't. It was off by 78 K (16%; +58 K) in 18 lowest reported temperatures of growth, against 47 K for guessing, and by 267 K (50%; +255 K) in 8 of decomposition, or 126 K (24%; +37 K) with graphite, against 86 K. Temperatures outside 50 to 650 °C count as those ends, and without graphite 9 of the 15 precursors didn't decompose below 650 °C. Most of the processes that grew the metal burn the ligands of Ru, Rh or Ir, and none confirms the model's growth from a chloride, or of a silicide or an aluminide. The model also missed our pass mark on published processes for Co, Cu, Ni, Pt, W and four nitrides, with no silicide or aluminide among them. They were listed beforehand, but the model was then changed after runs on closely related cycles, and a few weren't calculated. In rev-vdW-DF2 it grew the metal in 13 of 15 that did (7 if every adsorbate crowds every other, and 4 in RPBE), though two of those were only a Cu precursor's own decomposition. The count stayed at 13 until more of nitrogen's steps were added, which made it 14, but that came after these results had been seen, so the gain is no test. It grew the metal in just 2 of 12 more that had been set aside as poorer tests. It grew a conducting nitride in 2 of 10 that did, and only from 450 °C. Of 28 that gave an oxide, another nitride or nothing, it wrongly grew the conductor in 11 (4 with that crowding), and nothing in 14. With O₂ or O₃ as the only co-reactant, all 12 processes of Co, Cu, Ni and W really gave oxides, but it gave the metal in 7. It was off by a mean 122 K (23% of the absolute temperature; +89 K with its sign) in 11 lowest reported temperatures of growth, most of all on the nitrides, against 79 K for guessing their median. In 11 temperatures of decomposition, many only bounds and none on Cu or Ni, it was off by 264 K (51%; +264 K), or 135 K (26%; +84 K) with graphite, against 66 K. Those figures count as 650 °C the 2 that didn't grow below that, and the 7 that didn't decompose (1 with graphite)."], "members": [{"member": "Ru(0001)", "note": "None up to 923 K in RPBE. Perhaps lower in rev-vdW-DF2, r²SCAN+rVV10 and optB88-vdW. The precursor's carbon has no sink in the model's main runs, so any that stays shuts the face, and limits the growth by assumption. A lack of deposition by the precursor alone, or a window's upper end, is therefore no sign that it's stable. In the other limit, if its carbon can also become graphite with no barrier, which may be too easy, the precursor alone first goes on depositing at 200 °C in rev-vdW-DF2. Only bare C atoms and chains become graphite, so any other fragments can jam the face, and delay that by over 100 K.", "rev-vdW-DF2": 323.0, "r²SCAN+rVV10": 323.0, "optB88-vdW": 323.0}, {"member": "Ru(10-11)", "note": "None up to 923 K in RPBE. Perhaps lower in rev-vdW-DF2, r²SCAN+rVV10 and optB88-vdW. The precursor's carbon has no sink in the model's main runs, so any that stays shuts the face, and limits the growth by assumption. A lack of deposition by the precursor alone, or a window's upper end, is therefore no sign that it's stable. In the other limit, if its carbon can also become graphite with no barrier, which may be too easy, the precursor alone first goes on depositing at 125 °C in rev-vdW-DF2. Only bare C atoms and chains become graphite, so any other fragments can jam the face, and delay that by over 100 K.", "rev-vdW-DF2": 323.0, "r²SCAN+rVV10": 323.0, "optB88-vdW": 323.0}, {"member": "Ru(10-15)", "note": "Perhaps lower in rev-vdW-DF2, r²SCAN+rVV10, optB88-vdW and RPBE. In the model all sites are alike, and each fragment and top has the best place that was found, so on this face every site can act as the step's edge, and the terraces have no paths of their own. As the precursor lands, a ligand already lets go of much of its hold on the metal, so its binding includes that, and its first barriers aren't those of the whole molecule. Whether a search finds such a form is partly chance, and can make similar precursors' binding differ by over 2 eV. The precursor's carbon has no sink in the model's main runs, so any that stays shuts the face, and limits the growth by assumption. A lack of deposition by the precursor alone, or a window's upper end, is therefore no sign that it's stable. In the other limit, if its carbon can also become graphite with no barrier, which may be too easy, the precursor alone first goes on depositing at 175 °C in rev-vdW-DF2. Only bare C atoms and chains become graphite, so any other fragments can jam the face, and delay that by over 100 K.", "rev-vdW-DF2": 323.0, "r²SCAN+rVV10": 323.0, "optB88-vdW": 323.0, "RPBE": 323.0}], "agreement": {"margin": 25.0, "all methods but RPBE": {"on_each_member's_sign": {"agree": 3, "disagree": 0}, "on_each_pair's_order": {"agree": 0, "disagree": 0, "too_close_to_tell": 3}}, "all methods": {"on_each_member's_sign": {"agree": 3, "disagree": 0}, "on_each_pair's_order": {"agree": 0, "disagree": 0, "too_close_to_tell": 3}}, "r²SCAN+rVV10 against rev-vdW-DF2": {"on_each_member's_sign": {"agree": 3, "disagree": 0}, "on_each_pair's_order": {"agree": 0, "disagree": 0, "too_close_to_tell": 3}, "mean_difference": 0.0, "mean_absolute_difference_as_percent_of_the_mean_size": 0.0, "mean_absolute_difference_in_changes_between_members_as_percent_of_their_mean_size": null}, "optB88-vdW against rev-vdW-DF2": {"on_each_member's_sign": {"agree": 3, "disagree": 0}, "on_each_pair's_order": {"agree": 0, "disagree": 0, "too_close_to_tell": 3}, "mean_difference": 0.0, "mean_absolute_difference_as_percent_of_the_mean_size": 0.0, "mean_absolute_difference_in_changes_between_members_as_percent_of_their_mean_size": null}}}, {"quantity": "the lowest temperature at which the precursor by itself goes on depositing if its carbon can also become graphite with no barrier, in K", "methods_and_checks": ["Our own mean-field simulations of thermal ALD on one face of the film, every 25 °C from 50 to 650 °C, with rate constants from plane-wave DFT: rev-vdW-DF2's structures and vibrations, and each functional's single points. Doses are 10 Pa of the precursor for 2 s and 100 Pa of each co-reactant for 10 s. optB88-vdW is close kin to rev-vdW-DF2, and RPBE has no dispersion, which can give a molecule a false barrier to landing. The model has only the film's own surface and buries free carbon only where a quantity says so, so it can miss the decomposition that ends a real window. It assumes that by-products never return, so that an uphill cycle can run, that a dose of Si or B limits itself, and that just one layer of a compound film can react in a cycle, and mixes freely. It also assumes that H and a co-reactant's own species don't crowd the precursor's, though in DFT's layers they do. Many windows rest on that, so a note gives rev-vdW-DF2's value with shared crowding where it differs. Each cycle has its own list of steps, whose choice can change a carbon-bearing precursor's growth hundreds of times, and decide whether there is any. A full layer can jam, since a step's products need their whole size in it, which can give a false lack of growth. Growth can be very sensitive to those sizes: making one residue 7% smaller cut one cycle's a hundredfold, and giving fragments that differ only in H their own sizes, in place of one, moved some onsets by over 200 K, in several functionals alike. Growth counts as the film's where it's near its composition, the precursor doesn't go on depositing with its residues, and no one foreign solid stays favoured, with over one atom a nm² of its foreign elements on the face, through all the doses (in unlimited growth, the precursor's) of the last cycle, or of most of the last ones where they swing. One usually is after some dose, so a real film may be impure. Growth doesn't count as self-limited where a longer dose of the precursor, or of a co-reactant with Al or Zn, was found to raise the deposit steeply, to several layers. All four functionals put every checked deposition from a halide, a carbonyl or RuO4 too far uphill, by about half of its enthalpy's mean size, so a lack of growth, or etching, may be false even where they agree. This model missed our pass mark against published processes (70% of each outcome right, and temperatures within 50 K, better than guessing their median and 75% in order). So did an earlier version, whose cases guided its changes. It ran at its own doses, on flat faces, and is fitted to no case, but wasn't built blind to any. Growth counted, self-limited or not, at any temperature that the paper tried, unless one foreign solid stayed favoured. The figures are rev-vdW-DF2's. Its new cases are too few for a pass. Of 6 processes that grew the metal, it grew it in 3, but all of those are just old cases with one more dose. In 6 that grew an oxide or a nitride, it grew no metal, but nothing else either. For 7 precursors, its temperatures of decomposition were a mean 219 K from the published ones (42% of the absolute temperature; +162 K with its sign), or 120 K (23%; +40 K) if their carbon can become graphite, against 85 K for guessing their median. Many of the published ones are only upper bounds, and one is disputed. On the old cases, which are no test of the changes, it grew the metal in 19 of the 24 that did (RPBE in 4, and rev-vdW-DF2 in 2 if every adsorbate crowds every other), and wrongly in 3 of the 11 that didn't. It was off by 78 K (16%; +58 K) in 18 lowest reported temperatures of growth, against 47 K for guessing, and by 267 K (50%; +255 K) in 8 of decomposition, or 126 K (24%; +37 K) with graphite, against 86 K. Temperatures outside 50 to 650 °C count as those ends, and without graphite 9 of the 15 precursors didn't decompose below 650 °C. Most of the processes that grew the metal burn the ligands of Ru, Rh or Ir, and none confirms the model's growth from a chloride, or of a silicide or an aluminide. The model also missed our pass mark on published processes for Co, Cu, Ni, Pt, W and four nitrides, with no silicide or aluminide among them. They were listed beforehand, but the model was then changed after runs on closely related cycles, and a few weren't calculated. In rev-vdW-DF2 it grew the metal in 13 of 15 that did (7 if every adsorbate crowds every other, and 4 in RPBE), though two of those were only a Cu precursor's own decomposition. The count stayed at 13 until more of nitrogen's steps were added, which made it 14, but that came after these results had been seen, so the gain is no test. It grew the metal in just 2 of 12 more that had been set aside as poorer tests. It grew a conducting nitride in 2 of 10 that did, and only from 450 °C. Of 28 that gave an oxide, another nitride or nothing, it wrongly grew the conductor in 11 (4 with that crowding), and nothing in 14. With O₂ or O₃ as the only co-reactant, all 12 processes of Co, Cu, Ni and W really gave oxides, but it gave the metal in 7. It was off by a mean 122 K (23% of the absolute temperature; +89 K with its sign) in 11 lowest reported temperatures of growth, most of all on the nitrides, against 79 K for guessing their median. In 11 temperatures of decomposition, many only bounds and none on Cu or Ni, it was off by 264 K (51%; +264 K), or 135 K (26%; +84 K) with graphite, against 66 K. Those figures count as 650 °C the 2 that didn't grow below that, and the 7 that didn't decompose (1 with graphite)."], "members": [{"member": "Ru(0001)", "note": "No temperature can be given in RPBE. The precursor's carbon has no sink in the model's main runs, so any that stays shuts the face, and limits the growth by assumption. A lack of deposition by the precursor alone, or a window's upper end, is therefore no sign that it's stable. In the other limit, if its carbon can also become graphite with no barrier, which may be too easy, the precursor alone first goes on depositing at 200 °C in rev-vdW-DF2. Only bare C atoms and chains become graphite, so any other fragments can jam the face, and delay that by over 100 K.", "rev-vdW-DF2": 473.0, "r²SCAN+rVV10": 498.0, "optB88-vdW": 473.0}, {"member": "Ru(10-11)", "note": "No temperature can be given in RPBE. With shared crowding, 448 K. The precursor's carbon has no sink in the model's main runs, so any that stays shuts the face, and limits the growth by assumption. A lack of deposition by the precursor alone, or a window's upper end, is therefore no sign that it's stable. In the other limit, if its carbon can also become graphite with no barrier, which may be too easy, the precursor alone first goes on depositing at 125 °C in rev-vdW-DF2. Only bare C atoms and chains become graphite, so any other fragments can jam the face, and delay that by over 100 K.", "rev-vdW-DF2": 398.0, "r²SCAN+rVV10": 423.0, "optB88-vdW": 423.0}, {"member": "Ru(10-15)", "note": "In the model all sites are alike, and each fragment and top has the best place that was found, so on this face every site can act as the step's edge, and the terraces have no paths of their own. As the precursor lands, a ligand already lets go of much of its hold on the metal, so its binding includes that, and its first barriers aren't those of the whole molecule. Whether a search finds such a form is partly chance, and can make similar precursors' binding differ by over 2 eV. The precursor's carbon has no sink in the model's main runs, so any that stays shuts the face, and limits the growth by assumption. A lack of deposition by the precursor alone, or a window's upper end, is therefore no sign that it's stable. In the other limit, if its carbon can also become graphite with no barrier, which may be too easy, the precursor alone first goes on depositing at 175 °C in rev-vdW-DF2. Only bare C atoms and chains become graphite, so any other fragments can jam the face, and delay that by over 100 K.", "rev-vdW-DF2": 448.0, "r²SCAN+rVV10": 498.0, "optB88-vdW": 473.0, "RPBE": 473.0}], "agreement": {"margin": 25.0, "all methods but RPBE": {"on_each_member's_sign": {"agree": 3, "disagree": 0}, "on_each_pair's_order": {"agree": 2, "disagree": 0, "too_close_to_tell": 1}}, "all methods": {"on_each_member's_sign": {"agree": 3, "disagree": 0}, "on_each_pair's_order": {"agree": 2, "disagree": 0, "too_close_to_tell": 1}}, "r²SCAN+rVV10 against rev-vdW-DF2": {"on_each_member's_sign": {"agree": 3, "disagree": 0}, "on_each_pair's_order": {"agree": 2, "disagree": 0, "too_close_to_tell": 1}, "mean_difference": 33.3, "mean_absolute_difference_as_percent_of_the_mean_size": 7.6, "mean_absolute_difference_in_changes_between_members_as_percent_of_their_mean_size": 33.3}, "optB88-vdW against rev-vdW-DF2": {"on_each_member's_sign": {"agree": 3, "disagree": 0}, "on_each_pair's_order": {"agree": 2, "disagree": 0, "too_close_to_tell": 1}, "mean_difference": 16.7, "mean_absolute_difference_as_percent_of_the_mean_size": 3.8, "mean_absolute_difference_in_changes_between_members_as_percent_of_their_mean_size": 33.3}}}, {"quantity": "the width of the film's window of self-limited growth up to 400 °C, in K (25 for each temperature in it)", "methods_and_checks": ["Our own mean-field simulations of thermal ALD on one face of the film, every 25 °C from 50 to 650 °C, with rate constants from plane-wave DFT: rev-vdW-DF2's structures and vibrations, and each functional's single points. Doses are 10 Pa of the precursor for 2 s and 100 Pa of each co-reactant for 10 s. optB88-vdW is close kin to rev-vdW-DF2, and RPBE has no dispersion, which can give a molecule a false barrier to landing. The model has only the film's own surface and buries free carbon only where a quantity says so, so it can miss the decomposition that ends a real window. It assumes that by-products never return, so that an uphill cycle can run, that a dose of Si or B limits itself, and that just one layer of a compound film can react in a cycle, and mixes freely. It also assumes that H and a co-reactant's own species don't crowd the precursor's, though in DFT's layers they do. Many windows rest on that, so a note gives rev-vdW-DF2's value with shared crowding where it differs. Each cycle has its own list of steps, whose choice can change a carbon-bearing precursor's growth hundreds of times, and decide whether there is any. A full layer can jam, since a step's products need their whole size in it, which can give a false lack of growth. Growth can be very sensitive to those sizes: making one residue 7% smaller cut one cycle's a hundredfold, and giving fragments that differ only in H their own sizes, in place of one, moved some onsets by over 200 K, in several functionals alike. Growth counts as the film's where it's near its composition, the precursor doesn't go on depositing with its residues, and no one foreign solid stays favoured, with over one atom a nm² of its foreign elements on the face, through all the doses (in unlimited growth, the precursor's) of the last cycle, or of most of the last ones where they swing. One usually is after some dose, so a real film may be impure. Growth doesn't count as self-limited where a longer dose of the precursor, or of a co-reactant with Al or Zn, was found to raise the deposit steeply, to several layers. All four functionals put every checked deposition from a halide, a carbonyl or RuO4 too far uphill, by about half of its enthalpy's mean size, so a lack of growth, or etching, may be false even where they agree. This model missed our pass mark against published processes (70% of each outcome right, and temperatures within 50 K, better than guessing their median and 75% in order). So did an earlier version, whose cases guided its changes. It ran at its own doses, on flat faces, and is fitted to no case, but wasn't built blind to any. Growth counted, self-limited or not, at any temperature that the paper tried, unless one foreign solid stayed favoured. The figures are rev-vdW-DF2's. Its new cases are too few for a pass. Of 6 processes that grew the metal, it grew it in 3, but all of those are just old cases with one more dose. In 6 that grew an oxide or a nitride, it grew no metal, but nothing else either. For 7 precursors, its temperatures of decomposition were a mean 219 K from the published ones (42% of the absolute temperature; +162 K with its sign), or 120 K (23%; +40 K) if their carbon can become graphite, against 85 K for guessing their median. Many of the published ones are only upper bounds, and one is disputed. On the old cases, which are no test of the changes, it grew the metal in 19 of the 24 that did (RPBE in 4, and rev-vdW-DF2 in 2 if every adsorbate crowds every other), and wrongly in 3 of the 11 that didn't. It was off by 78 K (16%; +58 K) in 18 lowest reported temperatures of growth, against 47 K for guessing, and by 267 K (50%; +255 K) in 8 of decomposition, or 126 K (24%; +37 K) with graphite, against 86 K. Temperatures outside 50 to 650 °C count as those ends, and without graphite 9 of the 15 precursors didn't decompose below 650 °C. Most of the processes that grew the metal burn the ligands of Ru, Rh or Ir, and none confirms the model's growth from a chloride, or of a silicide or an aluminide. The model also missed our pass mark on published processes for Co, Cu, Ni, Pt, W and four nitrides, with no silicide or aluminide among them. They were listed beforehand, but the model was then changed after runs on closely related cycles, and a few weren't calculated. In rev-vdW-DF2 it grew the metal in 13 of 15 that did (7 if every adsorbate crowds every other, and 4 in RPBE), though two of those were only a Cu precursor's own decomposition. The count stayed at 13 until more of nitrogen's steps were added, which made it 14, but that came after these results had been seen, so the gain is no test. It grew the metal in just 2 of 12 more that had been set aside as poorer tests. It grew a conducting nitride in 2 of 10 that did, and only from 450 °C. Of 28 that gave an oxide, another nitride or nothing, it wrongly grew the conductor in 11 (4 with that crowding), and nothing in 14. With O₂ or O₃ as the only co-reactant, all 12 processes of Co, Cu, Ni and W really gave oxides, but it gave the metal in 7. It was off by a mean 122 K (23% of the absolute temperature; +89 K with its sign) in 11 lowest reported temperatures of growth, most of all on the nitrides, against 79 K for guessing their median. In 11 temperatures of decomposition, many only bounds and none on Cu or Ni, it was off by 264 K (51%; +264 K), or 135 K (26%; +84 K) with graphite, against 66 K. Those figures count as 650 °C the 2 that didn't grow below that, and the 7 that didn't decompose (1 with graphite)."], "members": [{"member": "Ru(0001)", "note": "With shared crowding, 0 K. The precursor's own deposition leaves 0 K of rev-vdW-DF2's window if its carbon can also become graphite with no barrier. At 325 °C rev-vdW-DF2 favours solid C after Ru(dmpd)2, by 1.11 eV an atom; and RuO2 after O3, by 0.78 eV an atom. The model keeps such atoms on top, for another dose to remove, so a real film may be less pure, or that solid. The precursor's carbon has no sink in the model's main runs, so any that stays shuts the face, and limits the growth by assumption. A lack of deposition by the precursor alone, or a window's upper end, is therefore no sign that it's stable. In the other limit, if its carbon can also become graphite with no barrier, which may be too easy, the precursor alone first goes on depositing at 200 °C in rev-vdW-DF2. Only bare C atoms and chains become graphite, so any other fragments can jam the face, and delay that by over 100 K. Up to 400 °C the film is etched as RuO4 in only some functionals (350 to 400 °C in RPBE), so that may be their error.", "rev-vdW-DF2": 200.0, "r²SCAN+rVV10": 175.0, "optB88-vdW": 200.0, "RPBE": 0.0}, {"member": "Ru(10-11)", "note": "With shared crowding, 175 K. The precursor's own deposition leaves 50 K of rev-vdW-DF2's window if its carbon can also become graphite with no barrier. At 250 °C rev-vdW-DF2 favours solid C after Ru(dmpd)2, by 0.66 eV an atom; and RuO2 after O3, by 0.75 eV an atom. The model keeps such atoms on top, for another dose to remove, so a real film may be less pure, or that solid. The precursor's carbon has no sink in the model's main runs, so any that stays shuts the face, and limits the growth by assumption. A lack of deposition by the precursor alone, or a window's upper end, is therefore no sign that it's stable. In the other limit, if its carbon can also become graphite with no barrier, which may be too easy, the precursor alone first goes on depositing at 125 °C in rev-vdW-DF2. Only bare C atoms and chains become graphite, so any other fragments can jam the face, and delay that by over 100 K. RuO3 leaves as fast as its vapour pressure in the model allows at 650 °C in r²SCAN+rVV10. That rate is an upper bound, and the pressure can be several powers of ten off, so any etching, onset or end of growth there is unsure. At 75 °C in rev-vdW-DF2; 100 °C in r²SCAN+rVV10; 100 °C in optB88-vdW the cycles don't settle, but swing, and their mean is given. Such swings need the model's uniform layer, and may not be real. Up to 400 °C the film is etched as RuO4 in only some functionals (325 to 400 °C in RPBE), so that may be their error. Near or below the simulated amounts of O*, DFT's layers rebuild the face or react, so their saturation is unsure, and a real face may go on reacting.", "rev-vdW-DF2": 350.0, "r²SCAN+rVV10": 325.0, "optB88-vdW": 350.0, "RPBE": 0.0}, {"member": "Ru(10-15)", "note": "With shared crowding, 200 K. The precursor's own deposition leaves 100 K of rev-vdW-DF2's window if its carbon can also become graphite with no barrier. At 250 °C rev-vdW-DF2 favours solid C after Ru(dmpd)2, by 0.74 eV an atom; and RuO2 after O3, by 0.72 eV an atom. The model keeps such atoms on top, for another dose to remove, so a real film may be less pure, or that solid. In the model all sites are alike, and each fragment and top has the best place that was found, so on this face every site can act as the step's edge, and the terraces have no paths of their own. As the precursor lands, a ligand already lets go of much of its hold on the metal, so its binding includes that, and its first barriers aren't those of the whole molecule. Whether a search finds such a form is partly chance, and can make similar precursors' binding differ by over 2 eV. The precursor's carbon has no sink in the model's main runs, so any that stays shuts the face, and limits the growth by assumption. A lack of deposition by the precursor alone, or a window's upper end, is therefore no sign that it's stable. In the other limit, if its carbon can also become graphite with no barrier, which may be too easy, the precursor alone first goes on depositing at 175 °C in rev-vdW-DF2. Only bare C atoms and chains become graphite, so any other fragments can jam the face, and delay that by over 100 K. RuO2 or RuO3 leaves as fast as its vapour pressure in the model allows at 550 to 650 °C in rev-vdW-DF2; 600 to 650 °C in r²SCAN+rVV10; 525 to 650 °C in optB88-vdW; 400 to 600 °C in RPBE. That rate is an upper bound, and the pressure can be several powers of ten off, so any etching, onset or end of growth there is unsure. Up to 400 °C the film is etched as RuO4 in only some functionals (250 to 400 °C in RPBE), so that may be their error.", "rev-vdW-DF2": 325.0, "r²SCAN+rVV10": 325.0, "optB88-vdW": 325.0, "RPBE": 125.0}], "agreement": {"margin": 25.0, "all methods but RPBE": {"on_each_member's_sign": {"agree": 3, "disagree": 0}, "on_each_pair's_order": {"agree": 2, "disagree": 0, "too_close_to_tell": 1}}, "all methods": {"on_each_member's_sign": {"agree": 1, "disagree": 0, "too_close_to_tell": 2}, "on_each_pair's_order": {"agree": 1, "disagree": 0, "too_close_to_tell": 2}}, "r²SCAN+rVV10 against rev-vdW-DF2": {"on_each_member's_sign": {"agree": 3, "disagree": 0}, "on_each_pair's_order": {"agree": 2, "disagree": 0, "too_close_to_tell": 1}, "mean_difference": -16.7, "mean_absolute_difference_as_percent_of_the_mean_size": 5.7, "mean_absolute_difference_in_changes_between_members_as_percent_of_their_mean_size": 16.7}, "optB88-vdW against rev-vdW-DF2": {"on_each_member's_sign": {"agree": 3, "disagree": 0}, "on_each_pair's_order": {"agree": 2, "disagree": 0, "too_close_to_tell": 1}, "mean_difference": 0.0, "mean_absolute_difference_as_percent_of_the_mean_size": 0.0, "mean_absolute_difference_in_changes_between_members_as_percent_of_their_mean_size": 0.0}, "RPBE against rev-vdW-DF2": {"on_each_member's_sign": {"agree": 1, "disagree": 0, "too_close_to_tell": 2}, "on_each_pair's_order": {"agree": 1, "disagree": 0, "too_close_to_tell": 2}, "mean_difference": -250.0, "mean_absolute_difference_as_percent_of_the_mean_size": 85.7, "mean_absolute_difference_in_changes_between_members_as_percent_of_their_mean_size": 100.0}}}]}